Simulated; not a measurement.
{"film": "amorphous In–Ga oxide (In:Ga = 3:1)", "defect": "one F in place of an O", "series": "F atoms in place of O in amorphous In–Ga oxide (In:Ga = 3:1), from site to site", "method": "Plane-wave PAW DFT in our DFT code, at the one k-point (¼, ¼, ¼) and at the film's own fixed lattice. r²SCAN found the structures, with the middle of a smooth cutoff at 330 eV in the searches and then at 540 eV. HSE06, DD-PBE0 and HISS are single points at those structures, at 510 eV. DD-PBE0 has 1/ε∞ = 0.255 of exact exchange, by the film's calculated ε∞, and HISS is a double range-separated hybrid. An even number of electrons was relaxed without spin, and then tested for a lower magnetic state in r²SCAN, but not in the hybrids. \"HSE06, relaxed\" is no single point, but has each structure converged again in HSE06. At each charge DFT relaxed starting structures about the site. Where a first round of those gave a form of the wanted sort, with an even number of electrons, a learned potential proposed more. The lowest form of that sort was taken, which needn't be the lowest in the cell. Where hops were searched, it then settled, step by step, into any lower minimum that it reaches with its charge kept, either over less than 0.2 eV or, if that minimum is no hop away, by a way no higher than its lowest hop. The film wasn't annealed about it. At +1 it's the ion F⁻ at the chosen O's site, or within 2.5 Å of it. At −1, r²SCAN searched for a form that traps two further electrons on metals, of which one lies within 4.2 Å of that site or of the ion. Where there is none, or the level (+1/−1) lies over the conduction edge, it's a shallow donor as far as this search shows, and any such trap is at most metastable. Its starts had the ion at or beside its site, so that form and level are for an ion that has had no time to diffuse away. Parting into a neutral vacancy and a distant ion is often lower, and is estimated apart, where both were calculated. That adds the vacancy's formation energy to that of the added ion that is its cell's lowest in r²SCAN, with no interaction or barrier. Charge 0 wasn't searched, since all three traps of one electron that we tested gave it to the band in a larger cell. A hop moves the defect by over 1.5 Å, or changes which anions are bonded to each other. It keeps its charge all the way, and in r²SCAN has a barrier back of at least 0.15 eV. Ways on which the charge leaves for a band weren't aimed at, and don't count. A move of under 2.5 Å counts only if the ion both loses a metal and gains one. Changing places with an O was hardly searched. A hop may only cross the void that it's in, and leaving that can take several times as much, so the lowest doesn't show how mobile it is. Its hops were aimed at places between the film's atoms. Most leave its own site vacant, though an O may move in. Those by way of a second vacancy, which may be far lower, weren't searched. A hop's barrier is r²SCAN's highest saddle over the start, with no zero-point energy or correction for images. Where it has several, those within 0.1 eV of that one were tested too, and some lower ones, as where its prefactor is large. Its rate adds the waiting time over any of them that lengthens the wait by a quarter or more in some method. An untested one may still be the slowest. A rate is along that one way, and counts no time in any minimum but the start. A hop's end may fall further. A single hop may be undone, so these aren't the activation energies of diffusion. Climbing-image nudged elastic bands (NEBs) ran towards the likeliest neighbouring minima. A saddle was sought at each hump, and any that converged was relaxed down both sides, until saddles, or NEBs with no hump, joined the two ends, or a few rounds had run. The lowest hops found are given, with each sort of end in turn. Rates are from harmonic transition-state theory with quantum modes and no thermal expansion, times Skodje and Truhlar's tunnelling factor for a parabolic barrier. A prefactor is one saddle's rate divided by exp(−barrier/kT), so it includes the zero-point energy, which the barrier leaves out. Every method's rate has r²SCAN's prefactor, in which any other mode within 15 cm⁻¹ of zero counts as 15. The modes are the whole cell's, at the lower cutoff. Structures and charges are r²SCAN's. A way that was still unjoined after a few rounds of NEBs was dropped, unless those put it under every joined hop, in which case more were run. In, Ga and Zn count as bonded to O, F or N within 2.65, 2.35 and 2.5 Å, and to Cl within 0.35 more. Two anions are bonded within 2.1 Å, or 2.3 with Cl. A metal's count of O leaves out an added O₂. Its bond to O is broken or made if it passes that length by 0.15 Å on both sides.", "film's_making": "The film is modelled by 8 cubic, periodic and stoichiometric cells of 180 atoms, with no surface and no hydrogen of their own. A learned potential cooled each from a melt, at 10 K/ps from 1,900 to 700 K, at no pressure. r²SCAN relaxed the cells to zero pressure, though a cube keeps a shear stress of about 1 GPa, and aged them: it put a vacancy (neutral, and +2) or a proton at each O, or a hydride beside each metal atom, relaxed, undid that and relaxed again, and kept any form that was over 0.04 eV lower with no O–O or metal–metal bond. A wider search can still find lower ones. A sputtered or ALD film isn't made so, and its structure may differ.", "known_errors": "At 14 sites of seven such defects in two compositions, r²SCAN's search was repeated with about twice the starts and paths. Two, of F and Cl in an O's place, found lower starts and hadn't ended. Of the others' 14 lowest barriers, eight stayed within 0.05 eV, and six fell, by 3 to 23%, so a lower hop is often missed. Converged again in cells four times as large, in r²SCAN at the lower cutoff, 13 barriers moved by 0.06 eV (root mean square; 4% of their mean), and one of them by about 20%. Another, which moves 26 atoms, didn't converge there. At the same structures, 94 r²SCAN barriers, none of them O₂'s, differed in VASP by 0.05 eV (root mean square; 4% of their mean), and the oxide ion's by 9%. Against the RPA at the same structures, 131 barriers of F, Cl, N₂ and the oxide ion differed by 8% in r²SCAN, 4% in HSE06, 5% in DD-PBE0 and 14% in HISS (root mean squares, over their mean of 1.3 eV). These defects' prefactors weren't tested, and nor was the harmonic approximation.", "lab_check": "We know of no measured barrier or rate that is surely this defect's, so these values are unchecked.", "cell": {"atoms": "In54 Ga18 O108", "side_Å": 13.36, "film's_density_g/cm³": 6.51}, "site": "cell 2, site 76 (InGa2), an O that was chosen at random, apart from its cell's others", "charges": [{"charge": "+1", "start": {"it_is": "a fluoride ion", "its_anions": [{"atom": "F", "its_metals_(and_how_many_O_each_has)": "Ga at 1.86 Å (3 O), In at 2.18 Å (5 O)", "Bader_charge_e": -0.79}]}, "search": "18 relaxations at neighbouring places, 17 NEBs and 20 saddles, some of which may be the same", "hops": [{"hop": "F moves to another place", "its_move_Å": 2.12, "its_metals": {"kept": "In", "lost": "Ga", "gained": "Ga"}, "from_its_site_at_the_start_and_the_end_Å": [0.2, 2.2], "an_O_ends_within_1_Å_of_where_it_was": true, "saddles_on_the_way": 4, "film's_change": {"furthest_move": "O by 2.69 Å", "move_over_0.5_Å": "6 O, 1 F, 2 Ga and 2 In", "bonds_broken": "7 In–O", "bonds_made": "7 In–O and 2 Ga–O"}, "saddle": {"its_unstable_mode_moves_most": "F", "its_anions": [{"atom": "F", "its_metals_(and_how_many_O_each_has)": "Ga at 1.85 Å (4 O), In at 2.04 Å (4 O)", "Bader_charge_e": -0.79}], "atoms_within_3.5_Å_of_the_moving_F_xyz": "F 0.00 0.00 0.00; Ga -1.83 -0.06 -0.30; In 2.00 0.06 0.36; O -1.77 -0.62 1.57; O -1.28 1.05 -1.88; Ga -0.19 -1.56 2.07; O 1.42 2.20 -0.20; O 0.59 -1.70 -1.99; O 1.58 -1.28 1.84; O -1.81 -1.92 -0.91; In -0.55 2.86 -1.15; O 0.93 1.46 2.63; Ga -0.18 -3.10 -1.12; O 3.12 -0.64 -1.23", "imaginary_wavenumber_cm⁻¹": 70}, "end": {"it_is": "a fluoride ion", "its_anions": [{"atom": "F", "its_metals_(and_how_many_O_each_has)": "Ga at 1.84 Å (4 O), In at 2.23 Å (5 O)", "Bader_charge_e": -0.79}]}, "end_over_the_start_eV": {"r²SCAN": 0.35, "HSE06": 0.46, "DD-PBE0": 0.47, "HISS": 0.7, "HSE06, relaxed": 0.51}, "barrier_eV": {"r²SCAN": 0.99, "HSE06": 1.04, "DD-PBE0": 1.05, "HISS": 1.21, "HSE06, relaxed": 1.1}, "barrier's_range_across_methods": {"eV": 0.22, "percent_of_their_mean": 20}, "zero-point_change_eV": -0.04, "rates": {"100 °C": {"prefactor_THz": 10.0, "log10_of_the_rate_per_second": {"r²SCAN": -0.4, "HSE06": -1.0, "DD-PBE0": -1.2, "HISS": -3.4, "HSE06, relaxed": -1.9}, "range_in_decades": 3.0}, "250 °C": {"prefactor_THz": 8.7, "log10_of_the_rate_per_second": {"r²SCAN": 3.4, "HSE06": 2.9, "DD-PBE0": 2.8, "HISS": 1.2, "HSE06, relaxed": 2.3}, "range_in_decades": 2.1}, "400 °C": {"prefactor_THz": 8.1, "log10_of_the_rate_per_second": {"r²SCAN": 5.5, "HSE06": 5.1, "DD-PBE0": 5.0, "HISS": 3.8, "HSE06, relaxed": 4.7}, "range_in_decades": 1.7}}}], "barriers_of_the_other_hops_that_were_found,_in_r²SCAN_at_the_lower_cutoff_eV": [1.14, 1.8, 2.22, 2.61], "notes": ["r²SCAN's search also met a minimum 0.50 eV under the start, with the defect 2.8 Å away and 2 of the atoms moved by over 0.5 Å."]}], "note_on_the_runs": "A run of rough relaxations has up to four, with the time of all and the steps of the longest.", "run_times": ["rough r²SCAN relaxations of a search, in our DFT code, 5 runs (180 atoms): 1,919 to 4,550 s each on 4 vCPUs (Intel Xeon).", "rough r²SCAN bands, with their saddles and descents, in our DFT code, 17 runs (180 atoms): 583 to 4,868 s each on 4 vCPUs (AMD EPYC, Intel Xeon).", "r²SCAN saddle search and single point, in our DFT code (180 atoms): 298 s on 8 vCPUs (AMD EPYC).", "single points in HSE06, DD-PBE0, HISS, with the search for lower states, in our DFT code, 2 runs (180 atoms): 47 to 54 s each on one H100.", "HSE06 saddle search and single point, in our DFT code (180 atoms): 44 s on one H100.", "r²SCAN relaxation and single point, in our DFT code (180 atoms): 237 s on 8 vCPUs (AMD EPYC).", "HSE06 relaxation and single point, in our DFT code (180 atoms): 23 s on one H100.", "the whole cell's rough r²SCAN force constants, by finite differences, in our DFT code, 2 runs (180 atoms): 275 to 348 s each on one H100."]}